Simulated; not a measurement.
{"series": "added HF (18 for each (1×1) cell), on bare (111) faces of the class: oxide", "what_changes": "the material, and with it the slab's cell and thickness", "about": "These values are gathered from the members' own records, and the series may have further members that aren't given here. A pair of members is compared in the methods that have both. The methods disagree on it if two put it in opposite orders, each by more than any stated margin, and it's otherwise too close to tell if one is within that margin. Signs are counted likewise. A percentage is null where the mean size is within the margin. Agreement between methods doesn't show that they're right.", "quantities": [{"quantity": "the mean energy of HF(g) → HF(surface, split or whole), in eV", "methods_and_checks": ["r²SCAN+rVV10, on the lowest structures that a search on learned potentials and DFT's relaxations found. A mean or a change counts from the starting surface. RPBE, rev-vdW-DF2 and HSE06 are single points on the r²SCAN+rVV10 structures and lattice, and of those only rev-vdW-DF2 has dispersion. The cell keeps the untreated lattice, so a modified layer can be strained. Energies have no zero-point, thermal or spin–orbit terms, and none is a barrier. These values haven't been checked against measurements."], "members": [{"member": "bare bixbyite In₂O₃(111), at 10.1 per nm²", "note": "Back bonds broken in the cell: 13. Added atoms that lie beneath a neighbour, other than H on N, O or a halogen: 1. Still whole: 1 of the 18 HF. Formed, and still on the surface: 6 H₂O (5 bonded to an atom of the surface).", "r²SCAN+rVV10": -1.42, "RPBE": -0.71, "rev-vdW-DF2": -1.13, "HSE06": -1.11}, {"member": "bare bixbyite Y₂O₃(111), at 9.3 per nm²", "note": "Back bonds broken in the cell: 13. Added atoms that lie beneath a neighbour, other than H on N, O or a halogen: 6. Still whole: 0 of the 18 HF. Formed, and still on the surface: 4 H₂O (3 bonded to an atom of the surface).", "r²SCAN+rVV10": -2.11, "RPBE": -1.44, "rev-vdW-DF2": -1.87, "HSE06": -1.82}], "agreement": {"margin": 0.03, "all methods": {"on_each_member's_sign": {"agree": 2, "disagree": 0}, "on_each_pair's_order": {"agree": 1, "disagree": 0}}, "RPBE against r²SCAN+rVV10": {"on_each_member's_sign": {"agree": 2, "disagree": 0}, "on_each_pair's_order": {"agree": 1, "disagree": 0}, "mean_difference": 0.69, "mean_absolute_difference_as_percent_of_the_mean_size": 39.1, "mean_absolute_difference_in_changes_between_members_as_percent_of_their_mean_size": 5.8}, "rev-vdW-DF2 against r²SCAN+rVV10": {"on_each_member's_sign": {"agree": 2, "disagree": 0}, "on_each_pair's_order": {"agree": 1, "disagree": 0}, "mean_difference": 0.265, "mean_absolute_difference_as_percent_of_the_mean_size": 15.0, "mean_absolute_difference_in_changes_between_members_as_percent_of_their_mean_size": 7.2}, "HSE06 against r²SCAN+rVV10": {"on_each_member's_sign": {"agree": 2, "disagree": 0}, "on_each_pair's_order": {"agree": 1, "disagree": 0}, "mean_difference": 0.3, "mean_absolute_difference_as_percent_of_the_mean_size": 17.0, "mean_absolute_difference_in_changes_between_members_as_percent_of_their_mean_size": 2.9}}}, {"quantity": "the rise of the vacuum level over the slab's inside, in eV", "methods_and_checks": ["r²SCAN+rVV10, on the lowest structures that a search on learned potentials and DFT's relaxations found. A mean or a change counts from the starting surface. RPBE, rev-vdW-DF2 and HSE06 are single points on the r²SCAN+rVV10 structures and lattice, and of those only rev-vdW-DF2 has dispersion. The cell keeps the untreated lattice, so a modified layer can be strained. Energies have no zero-point, thermal or spin–orbit terms, and none is a barrier. These values haven't been checked against measurements. A rebuilt layer's shift of levels depends on the structure that its search ended in, which all the methods share. In 76 such layers a second search moved it by a mean 22% (0.24 eV) in r²SCAN+rVV10, and by up to 2 eV, with a change of sign. It moved 78 plain overlayers' shifts by a mean 4%, and seven of those by 0.05 to 0.5 eV."], "members": [{"member": "bare bixbyite In₂O₃(111), at 10.1 per nm²", "r²SCAN+rVV10": 0.52, "RPBE": 0.57, "rev-vdW-DF2": 0.48, "HSE06": 0.63}, {"member": "bare bixbyite Y₂O₃(111), at 9.3 per nm²", "r²SCAN+rVV10": -0.3, "RPBE": -0.22, "rev-vdW-DF2": -0.33, "HSE06": -0.28}], "agreement": {"margin": 0.03, "all methods": {"on_each_member's_sign": {"agree": 2, "disagree": 0}, "on_each_pair's_order": {"agree": 1, "disagree": 0}}, "RPBE against r²SCAN+rVV10": {"on_each_member's_sign": {"agree": 2, "disagree": 0}, "on_each_pair's_order": {"agree": 1, "disagree": 0}, "mean_difference": 0.065, "mean_absolute_difference_as_percent_of_the_mean_size": 15.9, "mean_absolute_difference_in_changes_between_members_as_percent_of_their_mean_size": 3.7}, "rev-vdW-DF2 against r²SCAN+rVV10": {"on_each_member's_sign": {"agree": 2, "disagree": 0}, "on_each_pair's_order": {"agree": 1, "disagree": 0}, "mean_difference": -0.035, "mean_absolute_difference_as_percent_of_the_mean_size": 8.5, "mean_absolute_difference_in_changes_between_members_as_percent_of_their_mean_size": 1.2}, "HSE06 against r²SCAN+rVV10": {"on_each_member's_sign": {"agree": 2, "disagree": 0}, "on_each_pair's_order": {"agree": 1, "disagree": 0}, "mean_difference": 0.065, "mean_absolute_difference_as_percent_of_the_mean_size": 15.9, "mean_absolute_difference_in_changes_between_members_as_percent_of_their_mean_size": 11.0}}}]}